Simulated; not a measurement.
{"title": "Ordered monolayers of R–OH (R = dodecyl) on bare Mo(110)", "method": "Plane-wave PAW DFT in VASP 6.6.1, at 0 K with no vibrations. rev-vdW-DF2 relaxed the structures, and r²SCAN+rVV10, optB88-vdW and BEEF-vdW are single points on those. The three vdW-DFs use VASP's recommended PAW datasets at 500 eV, and r²SCAN+rVV10 harder ones at 600 eV. The single points have real-space projectors, a dipole correction and on a metal a finer mesh of k-points than the relaxations. Smearing is Gaussian, of 0.15 eV on a metal and otherwise 0.03, and energies are extrapolated to none. At each density, rigid molecules with extended chains were packed from random starts, the learned potential PET-MAD-S with D3 relaxed and varied the best of those, and DFT relaxed the lowest few. The free molecule is the lowest of up to four conformers, with its chain extended.", "known_errors": "This kind of calculation missed our marks against measured monolayers, each of which was compared at its measured density, or else at the one with the lowest energy per molecule. For 33 layers the change of work function was off by 0.5 to 0.6 eV (69 to 87%, by the functional), mostly too negative, which is about as poor as guessing one value. Only 8 of those were measured from a clean face, and there rev-vdW-DF2 was off by 0.4 eV (56%). The tilts of 22 were off by 23° (109%), mostly too large. The thicknesses of 13 were off by 18%, and the densities of 18 by 19%, both mostly too small. The energies are unchecked. A second, harder search of 55 random layers found a packing over 0.1 eV lower for 3 of them, by up to 0.3 eV (16%). It moved their changes of work function, which depend strongly on the packing, by about 0.14 eV (12%) on average, and by up to 1.6 eV. Finer k-points moved 16 layers' energies by at most 0.02 eV (0.3% on average). The layer is a perfect crystal with at most three molecules in its cell, on a flat face. So small a cell can space the heads unevenly, which overstates a layer's crowding. A real layer has disordered chains, domains and pinholes, and may rebuild the face, as thiolates do on Cu, Ag and Au by binding adatoms. The search started from the stated form of the head, with acidic protons free to move, so another form may be lower. No barrier to forming the layer, or to its falling apart, was calculated. The energies leave out the entropy that a gas loses on binding, and any solvent, so they don't by themselves say which density forms. ", "face": {"name": "bare Mo(110)", "made": "The slab was cut from the bulk crystal, with 4 atomic layers. The lowest 2 are held at the bulk's places. It keeps the lattice constants of r²SCAN+rVV10, and was relaxed again in each layer's own cell."}, "molecule": {"formula": "C₁₂H₂₆O", "smiles": "OCCCCCCCCCCCC", "R": "dodecyl"}, "equation": "R–OH → RO* + ½ H₂", "notation": "* marks what is on the face, and a negative energy is downhill from the clean face and the gas. A tilt is from the face's normal, and the thickness runs from the clean face's highest atom to each molecule's highest, both other than H, and is averaged over the cell's molecules. The change of work function is that of the vacuum level over the face, against that under the slab.", "layers": [{"molecules_per_nm²": 4.77, "area_per_molecule_Å²": 21.0, "molecules_in_the_cell": 1, "k_points": "9×10", "energy_of_the_equation_per_molecule_eV": {"rev-vdW-DF2": -2.55, "r²SCAN+rVV10": -2.67, "optB88-vdW": -2.99, "BEEF-vdW": -2.09}, "energy_per_area_in_rev-vdW-DF2_eV_per_nm²": -12.2, "change_of_work_function_eV": {"rev-vdW-DF2": -2.14, "r²SCAN+rVV10": -2.22, "optB88-vdW": -2.12, "BEEF-vdW": -2.03}, "work_function_of_the_clean_slab_eV": {"rev-vdW-DF2": 4.83, "r²SCAN+rVV10": 4.76, "optB88-vdW": 4.85, "BEEF-vdW": 4.79}, "tilt_of_each_tail_degrees": [33], "thickness_Å": 14.4, "gauche_bonds_within_the_cell's_tails": 0, "each_molecule's_bonds_to_the_face_Å": ["O–Mo 2.13, O–Mo 2.23, O–Mo 2.26"], "packings_relaxed_with_the_potential": 58, "DFT's_other_packings_above_it_eV_per_molecule": [0.02, 0.16]}, {"molecules_per_nm²": 4.09, "area_per_molecule_Å²": 24.5, "molecules_in_the_cell": 2, "k_points": "6×7", "energy_of_the_equation_per_molecule_eV": {"rev-vdW-DF2": -2.63, "r²SCAN+rVV10": -2.74, "optB88-vdW": -3.07, "BEEF-vdW": -2.15}, "energy_per_area_in_rev-vdW-DF2_eV_per_nm²": -10.8, "change_of_work_function_eV": {"rev-vdW-DF2": -1.98, "r²SCAN+rVV10": -2.06, "optB88-vdW": -1.97, "BEEF-vdW": -1.88}, "work_function_of_the_clean_slab_eV": {"rev-vdW-DF2": 4.84, "r²SCAN+rVV10": 4.77, "optB88-vdW": 4.85, "BEEF-vdW": 4.8}, "tilt_of_each_tail_degrees": [43, 45], "thickness_Å": 12.7, "gauche_bonds_within_the_cell's_tails": 0, "each_molecule's_bonds_to_the_face_Å": ["O–Mo 2.11, O–Mo 2.23, O–Mo 2.27", "O–Mo 2.15, O–Mo 2.21, O–Mo 2.28"], "packings_relaxed_with_the_potential": 78, "DFT's_other_packings_above_it_eV_per_molecule": [0.0, 0.09]}, {"molecules_per_nm²": 3.58, "area_per_molecule_Å²": 28.0, "molecules_in_the_cell": 1, "k_points": "8×8", "energy_of_the_equation_per_molecule_eV": {"rev-vdW-DF2": -2.66, "r²SCAN+rVV10": -2.76, "optB88-vdW": -3.1, "BEEF-vdW": -2.18}, "energy_per_area_in_rev-vdW-DF2_eV_per_nm²": -9.5, "change_of_work_function_eV": {"rev-vdW-DF2": -1.65, "r²SCAN+rVV10": -1.73, "optB88-vdW": -1.64, "BEEF-vdW": -1.56}, "work_function_of_the_clean_slab_eV": {"rev-vdW-DF2": 4.86, "r²SCAN+rVV10": 4.76, "optB88-vdW": 4.85, "BEEF-vdW": 4.79}, "tilt_of_each_tail_degrees": [51], "thickness_Å": 11.6, "gauche_bonds_within_the_cell's_tails": 0, "each_molecule's_bonds_to_the_face_Å": ["O–Mo 2.13, O–Mo 2.22, O–Mo 2.24"], "packings_relaxed_with_the_potential": 66, "DFT's_other_packings_above_it_eV_per_molecule": [0.01, 0.14]}], "between_the_densities": {"molecules_per_nm²_with_the_lowest_energy_per_molecule": {"rev-vdW-DF2": 3.58, "r²SCAN+rVV10": 3.58, "optB88-vdW": 3.58, "BEEF-vdW": 3.58}, "one_density_is_within_0.05_eV_of_the_lowest_in_every_method": true, "energy_of_each_added_molecule_eV": {"from 3.58 to 4.09 per nm²": {"rev-vdW-DF2": -2.4, "r²SCAN+rVV10": -2.6, "optB88-vdW": -2.8, "BEEF-vdW": -2.0}, "from 4.09 to 4.77 per nm²": {"rev-vdW-DF2": -2.1, "r²SCAN+rVV10": -2.2, "optB88-vdW": -2.5, "BEEF-vdW": -1.7}}, "note": "An added molecule's energy is a small difference between two layers, which magnifies their errors several times."}, "structure_of_one_layer": {"molecules_per_nm²": 4.77, "cell_Å": [[0.908, 5.134, 0.0], [-3.63, 2.567, 0.0], [0.0, 0.0, 42.0]], "atoms_Å": ["Mo -2.72 3.85 1.00 held", "Mo -1.82 5.13 3.22 held", "Mo -1.81 1.28 5.45", "Mo -0.89 2.52 7.64", "Mo 0.00 3.85 1.00 held", "Mo 0.00 0.00 3.22 held", "Mo -2.71 3.84 5.46", "Mo -1.76 5.11 7.63", "Mo -1.82 1.28 1.00 held", "Mo -0.91 2.57 3.22 held", "Mo 0.02 3.85 5.45", "Mo -0.00 -0.02 7.60", "O -2.38 1.68 9.08", "C -2.33 1.72 10.52", "C -3.48 0.95 11.15", "C -3.29 0.79 12.66", "C -4.39 -0.03 13.33", "C -4.15 -0.27 14.82", "C -5.23 -1.11 15.49", "C -4.96 -1.38 16.97", "C -6.04 -2.23 17.65", "C -5.75 -2.51 19.12", "C -6.82 -3.35 19.81", "C -6.53 -3.65 21.28", "C -7.62 -4.49 21.95", "H -2.34 2.79 10.83", "H -1.36 1.28 10.82", "H -3.52 -0.05 10.66", "H -4.44 1.45 10.92", "H -3.23 1.79 13.14", "H -2.31 0.31 12.86", "H -5.37 0.46 13.18", "H -4.47 -1.01 12.81", "H -4.07 0.71 15.34", "H -3.17 -0.76 14.95", "H -5.34 -2.07 14.95", "H -6.22 -0.60 15.38", "H -3.98 -1.89 17.07", "H -4.85 -0.42 17.51", "H -7.02 -1.72 17.56", "H -6.15 -3.19 17.10", "H -5.63 -1.56 19.66", "H -4.77 -3.03 19.21", "H -6.95 -4.31 19.26", "H -7.80 -2.84 19.72", "H -5.55 -4.16 21.36", "H -6.41 -2.69 21.82", "H -8.59 -3.97 21.92", "H -7.38 -4.70 23.00", "H -7.75 -5.45 21.43"]}, "run_times": ["rev-vdW-DF2 relaxation of a molecule in VASP, with the learned potential PET-MAD-S choosing the steps, 2 runs (39 atoms): 307 to 348 s each on 32 vCPUs (AMD EPYC).", "single points of a molecule in VASP, in rev-vdW-DF2, optB88-vdW, BEEF-vdW (39 atoms): 486 s on 32 vCPUs (AMD EPYC).", "single points of a molecule in VASP, in r²SCAN+rVV10 (39 atoms): 448 s on 32 vCPUs (AMD EPYC).", "rev-vdW-DF2 relaxation of a molecule in VASP, with the learned potential PET-MAD-S choosing the steps (2 atoms): 160 s on 8 vCPUs (AMD EPYC).", "single points of a molecule in VASP, in rev-vdW-DF2, optB88-vdW, BEEF-vdW (2 atoms): 206 s on 8 vCPUs (AMD EPYC).", "single points of a molecule in VASP, in r²SCAN+rVV10 (2 atoms): 183 s on 8 vCPUs (AMD EPYC).", "search over packings with the learned potential PET-MAD-S and D3, 2 runs (50 to 54 atoms): 293 to 349 s each on 16 vCPUs (AMD EPYC, Intel Xeon).", "rev-vdW-DF2 relaxation in VASP, with the learned potential PET-MAD-S choosing the steps, 13 runs (12 to 50 atoms): 830 to 3,658 s each on 16 vCPUs (AMD EPYC).", "single points in VASP, in rev-vdW-DF2, optB88-vdW, BEEF-vdW, 8 runs (12 to 50 atoms): 2,271 to 6,617 s each on 16 vCPUs (AMD EPYC).", "single points in VASP, in r²SCAN+rVV10, 6 runs (12 to 104 atoms): 1,374 to 9,212 s each on 32 vCPUs (AMD EPYC, Intel Xeon).", "single points in VASP, in rev-vdW-DF2, with spin (50 atoms): 988 s on 16 vCPUs (AMD EPYC).", "search over packings with the learned potential PET-MAD-S and D3 (104 atoms): 726 s on 32 vCPUs (AMD EPYC).", "rev-vdW-DF2 relaxation in VASP, with the learned potential PET-MAD-S choosing the steps, 6 runs (54 to 104 atoms): 643 to 5,301 s each on 32 vCPUs (AMD EPYC, Intel Xeon).", "single points in VASP, in rev-vdW-DF2, optB88-vdW, BEEF-vdW, 6 runs (54 to 104 atoms): 1,889 to 5,896 s each on 32 vCPUs (AMD EPYC, Intel Xeon).", "single points in VASP, in rev-vdW-DF2, with spin, 2 runs (54 to 104 atoms): 1,051 to 1,414 s each on 32 vCPUs (AMD EPYC)."]}